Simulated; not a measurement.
{"formula": "Ag2HP3O9", "space_group": "P-1", "property": "Bader charges", "method": {"name": "r²SCAN, with Bader's analysis of the density", "program": "our DFT code", "known_error": "In our tests on over 100 crystals, our DFT code's and VASP's mean charges of an element differed by 0.01 e in the median, and by about 0.3 e at most, in perchlorates, where our DFT code's match a calculation with all the electrons."}, "notes": ["Sites are numbered by element in the order of the structure's list, and are given only where an element's atoms differ by 0.05 e or more.", "A Bader charge is not an oxidation state: in a salt it's usually smaller, and in an alloy it also counts how the atoms share the space.", "Our own script averages the atoms' charges, and gives any maximum of the density on a bond between two like atoms of a non-metal or metalloid to those atoms.", "The remaining notes are on the crystal's structure and ground state.", "r²SCAN puts Cu's and Ag's filled d levels too high, so such a compound's gap is typically 0.8 to 1.5 eV too narrow, and can close."], "caution": "The crystal's structure or ground state is in some doubt; see the notes after the results.", "values": {"mean_charges_e": {"Ag": 0.76, "H": 0.68, "P": 3.86, "O": -1.53}, "charges_of_unlike_sites_e": {"O1": -1.51, "O2": -1.6, "O3": -1.47, "O4": -1.6, "O5": -1.5, "O6": -1.5, "O7": -1.51, "O8": -1.6, "O9": -1.51}, "mean_basin_volumes_Å3": {"Ag": 17.7, "H": 1.2, "P": 2.9, "O": 15.2}}, "structure": {"cell": {"a": 6.727, "b": 7.313, "c": 7.587, "alpha": 88.92, "beta": 101.54, "gamma": 88.13}, "sites": [["Ag", "2i", 0.0605, 0.1198, 0.3673], ["Ag", "2i", 0.3952, 0.8681, 0.6107], ["H", "2i", 0.2958, 0.4434, 0.2641], ["P", "2i", 0.0381, 0.6347, 0.2467], ["P", "2i", 0.2718, 0.8782, 0.058], ["P", "2i", 0.3971, 0.3578, 0.7361], ["O", "2i", 0.0949, 0.7288, 0.4197], ["O", "2i", 0.0874, 0.7478, 0.0824], ["O", "2i", 0.138, 0.4426, 0.2415], ["O", "2i", 0.1943, 0.3993, 0.8147], ["O", "2i", 0.228, 0.9375, 0.8656], ["O", "2i", 0.2991, 0.0155, 0.2027], ["O", "2i", 0.3574, 0.2276, 0.5859], ["O", "2i", 0.4638, 0.7369, 0.0874], ["O", "2i", 0.4834, 0.539, 0.7074]], "relaxed_in": "r²SCAN", "starting_structure": "a guess, made by putting other elements into another crystal's structure, and relaxing or resizing it with learned potentials"}, "ground_state": {"method": "r²SCAN", "program": "our DFT code", "energy_above_hull_meV_per_atom": 7, "magnetic_order": "none"}, "notes_on_the_results": {"notes": ["The remaining notes are on the crystal's structure and ground state.", "The crystal's relaxation moved far from the starting structure."]}, "run_times": {"this_property": ["Our DFT code, r²SCAN single point with Bader charges (30 atoms, 120 k-points): 31 s on 16 vCPUs (AMD EPYC)."]}}